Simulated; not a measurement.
{"material": "amorphous Si₈₀Al₂₀ oxynitride with 24% N", "family": "silicate, aluminate and oxynitride glasses", "design": {"Al": 20, "Mg": 0, "Sr": 0, "La": 0, "Y": 0, "Sc": 0, "Ta": 0, "Ti": 0, "nitrogen": 24}, "nominal_atomic_percent": {"Si": 29.67, "Al": 7.42, "O": 47.81, "N": 15.1}, "method": "One small cell of this glass, which a learned potential quenched from the melt. r²SCAN in the DFT code relaxed the atoms without spin, in a cell whose volume the potential had set, and HSE06 was run on the result. A gap lies between a cell's highest filled and lowest empty levels at Γ, so tail and defect states count. The formation energy is from the elements' crystals and O₂ and N₂ molecules, with no correction. The quench is many orders of magnitude faster than any real melt's, and the glass has no hydrogen or pores, so a deposited film may be denser or lighter. This composition may crystallise, unmix or lose nitrogen when it is really melted.", "check_against_measurements": "None of these values has been checked against measurements.", "atoms_in_the_cell": {"Al": 6, "N": 12, "O": 37, "Si": 23}, "shows_crystalline_order": false, "formation_energy_ev_per_atom": -2.42, "r2scan_gap_ev": 3.691, "hse06_gap_ev": 4.645, "relaxation": {"converged": true, "steps": 5, "energy_change_ev": -0.075, "largest_force_left_ev_per_angstrom": 0.043}, "structure_from_the_learned_potential": {"cubic_cell_side_angstrom": 10.029, "positions_angstrom": {"Al": [[3.894, 7.248, 9.868], [9.827, 3.426, 0.294], [2.399, 1.678, 3.096], [5.213, 0.079, 1.222], [1.313, 6.249, 8.872], [5.801, 5.894, 7.244]], "N": [[2.36, 8.586, 5.893], [5.0, 7.263, 6.309], [4.454, 4.531, 6.409], [0.217, 6.781, 4.184], [0.981, 2.157, 9.709], [2.494, 6.206, 7.372], [4.459, 0.192, 2.945], [9.189, 4.02, 4.642], [5.718, 9.763, 5.463], [9.906, 9.136, 4.615], [5.666, 2.145, 5.201], [7.036, 0.225, 1.219]], "O": [[0.803, 4.55, 9.294], [0.756, 0.683, 6.483], [1.923, 9.714, 9.399], [5.96, 2.511, 1.777], [8.358, 2.057, 2.786], [2.371, 6.621, 0.155], [8.781, 8.915, 7.216], [4.456, 0.588, 9.778], [9.877, 7.076, 8.706], [1.971, 0.653, 1.775], [3.423, 3.615, 9.447], [8.071, 2.575, 0.048], [2.063, 3.443, 7.294], [2.414, 8.229, 3.27], [8.565, 8.193, 2.321], [3.566, 2.921, 2.788], [6.671, 1.434, 7.754], [9.66, 0.001, 0.688], [6.87, 4.61, 6.034], [9.735, 3.957, 1.918], [7.886, 8.302, 9.709], [0.878, 2.258, 3.637], [3.801, 8.373, 8.393], [9.602, 5.432, 6.518], [4.918, 4.731, 1.213], [3.04, 1.025, 4.855], [3.284, 0.683, 7.376], [5.522, 4.368, 3.742], [4.906, 5.969, 9.006], [7.351, 6.62, 7.769], [5.02, 7.725, 3.711], [8.417, 3.361, 7.595], [8.224, 0.94, 5.752], [6.069, 3.733, 8.939], [7.445, 7.694, 4.703], [1.89, 4.869, 5.13], [4.388, 8.325, 1.225]], "Si": [[2.285, 0.269, 6.172], [1.91, 3.321, 8.902], [3.952, 8.563, 2.84], [8.879, 7.914, 3.905], [8.486, 4.275, 6.216], [9.582, 3.056, 3.271], [5.5, 3.866, 5.298], [8.46, 7.668, 8.297], [7.407, 1.825, 1.52], [3.41, 7.548, 6.865], [4.936, 3.637, 2.42], [5.856, 8.07, 5.087], [9.411, 9.897, 6.069], [8.317, 9.146, 0.989], [4.784, 4.451, 9.65], [3.395, 9.959, 8.803], [1.323, 8.125, 4.506], [1.114, 0.631, 0.43], [6.652, 1.034, 6.134], [4.745, 0.813, 4.513], [0.32, 5.304, 5.026], [2.781, 4.734, 6.527], [7.268, 2.718, 8.555]]}}, "structure_relaxed_by_dft": {"cubic_cell_side_angstrom": 10.029, "positions_angstrom": {"Al": [[3.908, 7.24, 9.884], [9.859, 3.444, 0.301], [2.388, 1.671, 3.089], [5.208, 0.083, 1.226], [1.331, 6.272, 8.903], [5.811, 5.895, 7.255]], "N": [[2.352, 8.569, 5.898], [5.01, 7.257, 6.317], [4.449, 4.518, 6.404], [0.204, 6.778, 4.175], [1.0, 2.159, 9.73], [2.514, 6.197, 7.401], [4.455, 0.201, 2.943], [9.203, 4.017, 4.638], [5.718, 9.758, 5.46], [9.902, 9.147, 4.583], [5.686, 2.146, 5.184], [7.036, 0.22, 1.223]], "O": [[0.818, 4.563, 9.305], [0.754, 0.671, 6.48], [1.908, 9.69, 9.406], [5.949, 2.502, 1.772], [8.36, 2.059, 2.772], [2.386, 6.64, 0.183], [8.776, 8.906, 7.187], [4.438, 0.579, 9.78], [9.902, 7.109, 8.703], [1.972, 0.642, 1.773], [3.416, 3.633, 9.435], [8.08, 2.574, 0.042], [2.036, 3.454, 7.289], [2.404, 8.23, 3.263], [8.545, 8.185, 2.315], [3.567, 2.914, 2.798], [6.672, 1.442, 7.75], [9.657, 10.025, 0.697], [6.873, 4.612, 6.019], [9.758, 3.974, 1.919], [7.88, 8.303, 9.693], [0.869, 2.255, 3.631], [3.799, 8.367, 8.402], [9.587, 5.458, 6.498], [4.9, 4.724, 1.221], [3.042, 1.025, 4.864], [3.271, 0.674, 7.388], [5.527, 4.366, 3.74], [4.933, 5.965, 9.025], [7.358, 6.622, 7.765], [5.002, 7.736, 3.73], [8.41, 3.378, 7.593], [8.218, 0.941, 5.738], [6.06, 3.715, 8.951], [7.447, 7.7, 4.715], [1.888, 4.891, 5.132], [4.405, 8.33, 1.24]], "Si": [[2.285, 0.258, 6.174], [1.9, 3.329, 8.897], [3.941, 8.569, 2.851], [8.869, 7.912, 3.894], [8.496, 4.285, 6.201], [9.581, 3.06, 3.257], [5.504, 3.867, 5.297], [8.479, 7.669, 8.288], [7.398, 1.82, 1.519], [3.416, 7.533, 6.867], [4.93, 3.632, 2.425], [5.856, 8.065, 5.091], [9.411, 9.89, 6.046], [8.318, 9.135, 0.977], [4.779, 4.451, 9.659], [3.378, 9.939, 8.81], [1.312, 8.121, 4.501], [1.11, 0.617, 0.432], [6.646, 1.028, 6.132], [4.754, 0.817, 4.511], [0.319, 5.305, 5.015], [2.777, 4.739, 6.531], [7.27, 2.721, 8.554]]}}, "run_times": ["a learned potential's quench at 7 K/ps in LAMMPS, 4 melts to a run, 4 runs (399 to 402 atoms): 4,137 to 4,660 s each on 4 vCPUs (AMD EPYC).", "a learned potential's quench of 6 small cells in LAMMPS (81 atoms): 230 s on 4 vCPUs (AMD EPYC).", "r²SCAN relaxation, 6 runs (78 to 81 atoms): 17 to 76 s each on 16 vCPUs (AMD EPYC, Intel Xeon).", "r²SCAN single point, 6 runs (78 to 81 atoms): 5 to 13 s each on 16 vCPUs (AMD EPYC, Intel Xeon).", "HSE06 single point, 6 runs (78 to 81 atoms): 11 to 24 s each on 16 vCPUs (AMD EPYC)."]}